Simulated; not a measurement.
{"property": "ideal shear strength", "host": "CdTe", "host_structure": "zinc-blende", "load": "shear on (1 1 1) along [1 -1 0]", "series": ["Ideal strengths of zinc-blende CdTe", "The ideal strength of zinc-blende crystals in shear on (1 1 1) along [1 -1 0]"], "definition": "The crystal's (1 1 1) planes, whose normal is z, are sheared evenly towards [1 -1 0], which is x, with its atoms and the other five stresses relaxed. The ideal strength is the first peak of the true stress against the engineering strain, along a path that keeps the cell's periodicity and the symmetry that the load leaves. It is an upper bound for a crystal with no defects, and real ones usually fail far below it.", "method": "r²SCAN, PBEsol and RPBE each relaxed the crystal and followed its own path, in VASP 6.6.1 (a patched build), in a cell of 2 atoms with 3,456 k-points and Gaussian smearing of 0.1 eV. All values are from plane waves to 600 eV and the PAW datasets Cd_GW and Te (but Te_GW in HSE06). Stresses were corrected for the basis's Pulay stress. An optimiser of ours relaxed whatever the load's symmetry leaves free, until what was left should change the stress by about 1% or 0.02 GPa, though a point, even the peak, can be some 6% high where the crystal is about to give way. The highest point was then nudged, within that symmetry, and relaxed again more tightly. A fall of under 2% or 0.03 GPa isn't counted as a peak. The peak is the highest calculated point, so its strain can be off by half a step, and its stress can be about 2% low. HSE06 is a single point at r²SCAN's peak, on 108 k-points. Its stress is the slope of its energy along that path, with r²SCAN's change to the finer mesh added, so it only estimates its own peak. The runs had no spin, and at the highest stress a start from parallel moments found no lower state. r²SCAN's path was tested near its highest stress, and further back if it was unstable there. The test took the phonons by finite displacements (Phonopy), at the 16 wavevectors of a supercell of 32 atoms with 32 k-points, and long waves in every direction from the elastic constants under that stress. It misses instabilities at other wavevectors, and any that has healed by that strain. Wavevectors are in the conventional cell's reciprocal vectors. Gaps are those on the k-mesh. There is no spin–orbit coupling, zero-point motion or temperature.", "known_errors": "On the cases calculated so far, the main method missed its check against published measurements, most of them taken from abstracts or at second hand: a crystal's lowest limit in shear differed from the stress at an indenter's first pop-in by 38% (1.9 GPa) at the median of 22 crystals, and was the higher in 12, and the order was right in 83% of the pairs whose measurements differ by over 30%. In a sample of cases, a finer k-mesh with less smearing moved most peaks by under 1%, but several metals' by up to 7%. Where a curve pauses, the mesh can also decide whether that pause counts as the first peak, and so change the value severalfold. Single points in a second code, our DFT code, on the same structures gave most peak stresses within 2%, and all over 1 GPa within 6%. Where PBEsol's peak was estimated in the same way as HSE06's, as a test, it missed that functional's own by 1% at the median, but by over 10% in a few cases.", "doubts": ["Some of these results are doubtful; see the notes after them."], "peak_stress_GPa": {"r2SCAN": 2.19, "PBEsol": 2.07, "RPBE": 2.29, "HSE06": 2.48}, "agreement": "The methods span 0.41 GPa, or 18% of their mean size.", "strain_at_the_peak_percent": {"r2SCAN": 38.5, "PBEsol": 35.0, "RPBE": 38.5}, "how_the_path_ends": {"r2SCAN, PBEsol and RPBE": "The stress passes through a smooth peak."}, "earlier_instability": "In r²SCAN no tested phonon or long wave is clearly unstable at a strain of 35.0%, where the stress is 99% of its highest.", "peak_stress_over_modulus_under_this_load_r2SCAN": 0.208, "unstrained_crystal": {"space_group": "F-43m (216)", "conventional_cell_to_which_the_indices_refer": {"r2SCAN": {"a_ang": 6.554}, "PBEsol": {"a_ang": 6.489}, "RPBE": {"a_ang": 6.717}}, "modulus_under_this_load_from_the_elastic_constants_r2SCAN_GPa": 10.5, "the_same_from_a_parabola_through_the_path's_first_three_points_r2SCAN_GPa": 10.5, "structure_r2SCAN": {"cell_ang": [[-2.317, -1.338, 3.784], [2.317, -1.338, 3.784], [0.0, 2.675, 3.784]], "atoms_ang": ["Cd 0.000 0.000 0.000", "Te 0.000 0.000 2.838"]}}, "path_r2SCAN": {"columns": ["strain_percent", "stress_GPa", "energy_meV_per_atom", "volume_change_percent", "strain_along_z_percent", "the_Cd–Te_bond_that_stretches_most_ang", "gap_eV"], "rows": ["0.0 | 0.0 | 0.0 | 0.0 | 0.0 | 2.838 | 1.16", "1.4 | 0.15 | 0.2 | 0.0 | 0.0 | 2.838 | 1.13", "3.5 | 0.37 | 1.4 | 0.0 | 0.0 | 2.84 | 1.09", "7.0 | 0.71 | 5.6 | -0.2 | 0.0 | 2.842 | 1.03", "10.5 | 1.03 | 12.4 | -0.4 | 0.0 | 2.845 | 0.96", "14.0 | 1.32 | 21.7 | -0.7 | -0.1 | 2.852 | 0.9", "17.5 | 1.55 | 33.2 | -1.2 | -0.3 | 2.859 | 0.86", "21.0 | 1.74 | 46.5 | -1.8 | -0.6 | 2.867 | 0.82", "24.5 | 1.88 | 61.5 | -2.5 | -0.9 | 2.877 | 0.79", "28.0 | 2.0 | 77.6 | -3.5 | -1.4 | 2.887 | 0.76", "31.5 | 2.09 | 94.6 | -4.5 | -1.9 | 2.898 | 0.74", "35.0 | 2.16 | 112.1 | -5.6 | -2.4 | 2.911 | 0.68", "38.5 | 2.19 | 129.6 | -6.7 | -2.8 | 2.927 | 0.49", "40.2 | 2.16 | 138.2 | -7.3 | -3.1 | 2.934 | 0.39", "42.0 | 2.09 | 146.3 | -7.9 | -3.3 | 2.942 | 0.29"]}, "tests_of_stability_r2SCAN": {"columns": ["strain_percent", "lowest_phonon", "stiffness_of_the_softest_long_wave_GPa"], "rows": ["35.0 | 0.59 THz at q = (1, 0, 0) | 0.8"]}, "path_PBEsol_strain_percent_and_stress_GPa": "0.0 0.0; 1.4 0.16; 3.5 0.37; 7.0 0.72; 10.5 1.05; 14.0 1.34; 17.5 1.57; 21.0 1.76; 24.5 1.9; 28.0 1.99; 31.5 2.05; 35.0 2.07; 38.5 2.0", "path_RPBE_strain_percent_and_stress_GPa": "0.0 0.0; 1.4 0.14; 3.5 0.34; 7.0 0.68; 10.5 0.99; 14.0 1.28; 17.5 1.53; 21.0 1.74; 24.5 1.92; 28.0 2.07; 31.5 2.18; 35.0 2.25; 38.5 2.29; 42.0 2.25; 45.5 2.04", "at_the_highest_stress_r2SCAN": {"space_group": "P1 (1)", "stresses_xx_yy_zz_yz_xz_xy_GPa_tension_positive": [-0.01, -0.02, 0.02, 0.0, 2.19, -0.01], "bonds_in_the_cell_with_their_lengths_unstrained_and_here_ang": ["1 Cd–Te: 2.84 to 2.93", "1 Cd–Te: 2.84 to 2.92", "2 Cd–Te: 2.84 to 2.83"], "structure": {"cell_ang": [[-0.878, -2.02, 3.676], [3.465, -2.02, 3.676], [1.782, 2.094, 3.676]], "atoms_ang": ["Cd -0.071 -0.010 0.072", "Te 1.164 -0.476 2.685"]}}, "gaps_there_on_HSE06's_mesh_eV": {"HSE06": 0.92, "r2SCAN": 0.57}, "notes_on_the_results": {"doubts": ["HSE06's estimate is rough, since on its coarser k-mesh the same estimate of r²SCAN's own stress is 5% off."]}, "run_times": ["r²SCAN relaxation of the crystal, in VASP (2 atoms): 207 s on 16 vCPUs (AMD EPYC).", "r²SCAN relaxations along the path, in VASP, 5 runs (2 atoms): 1,251 to 1,819 s each on 16 vCPUs (AMD EPYC).", "r²SCAN single point at the peak, and a trial of moments, in VASP (2 atoms): 1,605 s on 16 vCPUs (AMD EPYC).", "HSE06 single point at the peak, in VASP (2 atoms): 767 s on 32 vCPUs (Intel Xeon).", "r²SCAN single point at the peak, in VASP (2 atoms): 24 s on 16 vCPUs (AMD EPYC).", "r²SCAN phonons and stiffness of the unstrained crystal, in VASP (32 atoms): 2,375 s on 32 vCPUs (AMD EPYC).", "r²SCAN phonons and stiffness of the strained crystal, in VASP (32 atoms): 8,480 s on 32 vCPUs (AMD EPYC).", "PBEsol relaxation of the crystal, in VASP (2 atoms): 34 s on 16 vCPUs (AMD EPYC).", "PBEsol relaxations along the path, in VASP, 2 runs (2 atoms): 666 to 1,301 s each on 16 vCPUs (AMD EPYC).", "RPBE relaxation of the crystal, in VASP (2 atoms): 53 s on 16 vCPUs (AMD EPYC).", "RPBE relaxations along the path, in VASP, 3 runs (2 atoms): 1,018 to 1,418 s each on 16 vCPUs (AMD EPYC)."]}